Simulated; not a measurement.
{"material": "Pnma Sb₂Se₃(100) on Fd-3m MgAl₂O₄(110)", "family": "junctions of semiconductors and insulators", "design": {"substrate": "MgAl2O4", "film": "Sb2Se3", "fit": 1}, "method": "One abrupt interface between two stoichiometric slabs in vacuum, at 0 K, with the film strained to the substrate. Indices are on the axes of each space group's standard setting. Each crystal was relaxed beforehand in r²SCAN+rVV10 in VASP. The learned potential PET-MAD ranked its faces and endings, and with D3 chose the arrangement, and but for magnetic metals and some other magnets set the film's thinning and inner displacements and each slab's far face, which DFT holds as they are. r²SCAN+rVV10 in our DFT code (PAW, 480 eV, dipole correction) relaxed up to 6 Å on each side of the interface, and the same atoms of each slab alone, for up to three pairs of endings. The values are those of the pair with the highest work of separation less the cost of its two cuts, which is the potential's less what the bare slabs gain in DFT. Band edges are those of the unstrained bulk crystals in HSE06, plus any spin–orbit shift from r²SCAN in VASP, lined up by the atoms' potentials in each slab's middle, and followed to the interface along any field there.", "check_against_measurements": {"summary": "The valence offsets were compared with published measurements on 103 pairs, whatever face was measured, and the conduction offsets on 40, many of them derived from measured gaps. They were 0.91 and 0.93 eV off (root mean square). Half of the valence offsets were within 0.38 eV, but 19 missed by over 1 eV, and the worst by 3.9 eV. Sorted afterwards, those with a face that is said to be made neutral by a partly filled plane, or with a warning of a field, did no better than predicting no change, and those with a gap of over 6 eV were about 1.2 eV off. The work and the dipole are unchecked. About a fifth of the library was added after this comparison: most of its magnets, ordered alloys and semimetals, every crystal of over 24 atoms, and those with Pr, Nd or a noble gas.", "properties": {"valence offset": {"bar": "missed, with a mean error in a change of 0.92 eV, against a bar of 0.35 and 1.76 for predicting no change", "least_change_taken_as_resolved": "0.95 eV"}, "conduction offset": {"bar": "missed, with a mean error in a change of 0.70 eV, against a bar of 0.35 and 1.42 for predicting no change", "least_change_taken_as_resolved": "0.95 eV"}}}, "known_limit": "Our DFT code often warns that a k-mesh, which is shifted off Γ, lacks the crystal's symmetry. For 107 bulk crystals with that warning, the HSE06 gaps were within 0.1 eV of VASP's. Its effect on the slabs is untested.", "warnings": ["Nothing tests how far the two crystals would react in time, or whether this interface could be grown. Other faces, endings or oxygen contents can give very different values."], "caution": "Some of these results are doubtful; see the notes after them.", "substrate": {"formula": "MgAl2O4", "space_group": "Fd-3m", "lattice_lengths_A": [8.062, 8.062, 8.062], "face": "(110)", "cells_in_the_ending": 1, "outer_planes_before_relaxing": "AlO, O at 0.3 Å, Mg₂Al₂O₄ at 1.6 Å, Al₂O₂ at 2.9 Å (the cut goes through a plane of Al₂O₂, and leaves it partly filled, with AlO)", "on_the_relaxed_bare_face": "each element's outermost atom lies at a depth of 0.0 Å for O, 0.3 Å for Al and 1.2 Å for Mg", "hse06_gap_eV": 7.27, "r2scan_rvv10_gap_without_spin_orbit_coupling_eV": 6.22, "spin_orbit_coupling_included": false, "bare_ionisation_energy_eV": 8.0, "bare_electron_affinity_eV": 0.73}, "film": {"formula": "Sb2Se3", "space_group": "Pnma", "lattice_lengths_A": [11.993, 3.991, 11.636], "face": "(100)", "cells_in_the_ending": 1, "outer_planes_before_relaxing": "Se, SbSe at 0.9 Å, SbSe at 2.0 Å, SbSe at 3.0 Å", "on_the_relaxed_bare_face": "each element's outermost atom lies at a depth of 0.0 Å for Se and 0.9 Å for Sb", "note": "The lattice lengths are the unstrained crystal's, and the bare levels the strained film's.", "hse06_gap_eV": 1.34, "r2scan_rvv10_gap_without_spin_orbit_coupling_eV": 1.12, "spin_orbit_coupling_included": true, "bare_ionisation_energy_eV": 5.49, "bare_electron_affinity_eV": 4.15}, "fit": "2 cells of Sb₂Se₃(100) on 2 of MgAl₂O₄(110), with [010] along [001], in 91.9 Å² and 276 atoms; the film is strained by +1.0% and −2.0% in the plane and +0.8% along its normal", "values": {"valence_offset_eV": 2.24, "conduction_offset_eV": -3.69, "work_of_separation_J_per_m2": 0.58, "shortest_distance_across_A": 2.2, "interface_dipole_eV": -0.27, "alignment": "straddling (type I), with the lower conduction edge in Sb₂Se₃ and the higher valence edge in Sb₂Se₃"}, "standard_errors": {}, "definitions": {"valence_offset_eV": "The film's valence edge less the substrate's.", "conduction_offset_eV": "The film's conduction edge less the substrate's.", "work_of_separation_J_per_m2": "The energy to part the interface into two relaxed slabs, with the film still strained.", "shortest_distance_across_A": "The shortest distance between an atom of the substrate and one of the film.", "interface_dipole_eV": "How far joining raises the film's levels against the substrate's, from where a common vacuum level puts them."}, "search": ["the learned potential PET-MAD, with D3's dispersion, relaxed 32 placings, and has a work of separation of 0.62 J/m² for this one", "MgAl₂O₄ ends, before relaxing and in one cell of its face, in AlO, O at 0.3 Å, Mg₂Al₂O₄ at 1.6 Å, Al₂O₂ at 2.9 Å (the cut goes through a plane of Al₂O₂, and leaves it partly filled, with AlO)", "Sb₂Se₃ ends, before relaxing and in one cell of its face, in Se, SbSe at 0.9 Å, SbSe at 2.0 Å, SbSe at 3.0 Å"], "other_endings": [], "bonding": "shortest distance across 2.20 Å (Sb–O, the film's atom first); contacts within 1.17 times their covalent radii and 0.7 Å of both atoms' shortest: Sb–O 1.1 per nm² at 2.20 Å, Se–Al 1.1 per nm² at 2.53 Å, Se–Mg 1.1 per nm² at 2.71 Å, Sb–Al 1.1 per nm² at 2.93 Å", "structure": {"cell_A": [[0.0, 8.062, 0.0], [-11.401, 0.0, 0.0], [0.0, 0.0, 57.6]], "symbols": "O Al O Mg Mg Al Al O O O O O O Al Al O O Mg Mg Al Al O O O O O O Al Al O O Mg Mg Al Al O O O O O O Al Al O O Mg Mg Al Al O O O O O O Al Al O O Mg Mg Al Al O O O O O O Al Al O O Mg Mg Al Al O O O O O O Al Al O O Mg Mg Al Al O O O O O Al O O Al O Mg Mg Al Al O O O O O O Al Al O O Mg Mg Al Al O O O O O O Al Al O O Mg Mg Al Al O O O O O O Al Al O O Mg Mg Al Al O O O O O O Al Al O O Mg Mg Al Al O O O O O O Al Al O O Mg Mg Al Al O O O O O O Al Al O O Mg Mg Al Al O O O O O Al O Se Sb Se Se Sb Sb Se Se Sb Se Se Sb Se Se Sb Sb Se Se Sb Se Se Sb Se Se Sb Sb Se Se Sb Se Se Sb Se Se Sb Sb Se Se Sb Se Se Sb Se Se Sb Sb Se Se Sb Se Se Sb Se Se Sb Sb Se Se Sb Se Se Sb Se Se Sb Sb Se Se Sb Se Se Sb Se Se Sb Sb Se Se Sb Se", "substrate_atoms": 196, "positions_from_the_learned_potential_A": [[-2.0, 4.55, 6.56], [-2.69, 3.0, 6.9], [-2.77, 1.2, 6.77], [-2.75, 5.98, 7.76], [-5.92, 4.13, 7.82], [-4.13, 0.89, 8.04], [-1.53, 0.88, 8.19], [-1.49, 2.74, 8.23], [-1.32, 7.2, 8.08], [-4.22, 2.97, 7.83], [-4.3, 7.17, 7.97], [-2.92, 1.15, 9.39], [-5.63, 0.91, 9.1], [-11.34, 6.99, 9.26], [-2.83, 3.04, 9.53], [-2.84, 4.9, 9.51], [-5.7, 5.12, 9.48], [-5.69, 1.99, 10.77], [-2.85, 7.97, 10.87], [-1.41, 5.06, 10.81], [-4.28, 5.05, 10.79], [-4.44, 6.92, 10.8], [-4.14, 3.14, 10.83], [-1.24, 6.94, 10.82], [-1.56, 3.13, 10.88], [-0.0, 5.15, 12.08], [-2.85, 4.93, 12.08], [-2.85, 3.02, 12.23], [-0.0, 7.05, 12.23], [-5.7, 0.9, 12.39], [-2.85, 1.12, 12.39], [-2.85, 6.05, 13.66], [-0.0, 4.03, 13.66], [-4.28, 1.01, 13.66], [-1.43, 1.01, 13.66], [-1.58, 2.91, 13.66], [-1.27, 7.16, 13.66], [-4.12, 2.91, 13.66], [-4.43, 7.16, 13.66], [-2.85, 1.12, 14.93], [-0.0, 0.9, 14.93], [-5.7, 7.05, 15.08], [-2.85, 3.02, 15.08], [-2.85, 4.93, 15.24], [-0.0, 5.15, 15.24], [-0.0, 2.02, 16.51], [-2.85, 0.0, 16.51], [-1.43, 5.04, 16.51], [-4.28, 5.04, 16.51], [-4.43, 6.95, 16.51], [-4.12, 3.13, 16.51], [-1.27, 6.95, 16.51], [-1.58, 3.13, 16.51], [-5.7, 5.15, 17.78], [-2.85, 4.93, 17.78], [-2.85, 3.02, 17.93], [-5.7, 7.05, 17.93], [-0.0, 0.9, 18.09], [-2.85, 1.12, 18.09], [-2.85, 6.05, 19.36], [-5.7, 4.03, 19.36], [-4.28, 1.01, 19.36], [-1.43, 1.01, 19.36], [-1.58, 2.91, 19.36], [-1.27, 7.16, 19.36], [-4.12, 2.91, 19.36], [-4.43, 7.16, 19.36], [-2.85, 1.12, 20.63], [-5.7, 0.9, 20.63], [-5.7, 7.05, 20.78], [-2.85, 3.02, 20.78], [-2.85, 4.93, 20.94], [-5.7, 5.15, 20.94], [-5.71, 2.03, 22.22], [-2.85, 8.01, 22.17], [-1.41, 5.06, 22.21], [-4.29, 5.05, 22.2], [-4.43, 6.93, 22.19], [-4.12, 3.14, 22.18], [-1.25, 6.95, 22.22], [-1.56, 3.14, 22.19], [-5.68, 5.12, 23.5], [-2.85, 4.92, 23.48], [-2.85, 3.07, 23.53], [-5.66, 7.0, 23.7], [-5.65, 0.9, 23.8], [-2.83, 1.2, 23.67], [-2.89, 6.03, 25.09], [-5.94, 4.15, 25.17], [-4.18, 0.95, 24.89], [-1.54, 0.93, 24.97], [-1.56, 2.92, 25.02], [-1.37, 7.21, 24.99], [-4.27, 2.93, 25.05], [-4.34, 7.24, 24.98], [-2.92, 1.22, 26.26], [-2.91, 3.06, 26.21], [-2.94, 4.77, 26.66], [-7.7, 4.55, 6.56], [-8.39, 3.0, 6.9], [-8.47, 1.2, 6.77], [-8.45, 5.98, 7.76], [-0.22, 4.13, 7.82], [-9.83, 0.89, 8.04], [-7.24, 0.88, 8.19], [-7.19, 2.74, 8.23], [-7.02, 7.2, 8.08], [-9.93, 2.97, 7.83], [-10.0, 7.17, 7.97], [-8.62, 1.15, 9.39], [-11.33, 0.91, 9.1], [-5.64, 6.99, 9.26], [-8.53, 3.04, 9.53], [-8.54, 4.9, 9.51], [-11.4, 5.12, 9.48], [-11.39, 1.99, 10.77], [-8.55, 7.97, 10.87], [-7.11, 5.06, 10.81], [-9.98, 5.05, 10.79], [-10.14, 6.92, 10.8], [-9.84, 3.14, 10.83], [-6.94, 6.94, 10.82], [-7.26, 3.13, 10.88], [-5.7, 5.15, 12.08], [-8.55, 4.93, 12.08], [-8.55, 3.02, 12.23], [-5.7, 7.05, 12.23], [0.0, 0.9, 12.39], [-8.55, 1.12, 12.39], [-8.55, 6.05, 13.66], [-5.7, 4.03, 13.66], [-9.98, 1.01, 13.66], [-7.13, 1.01, 13.66], [-7.28, 2.91, 13.66], [-6.97, 7.16, 13.66], [-9.82, 2.91, 13.66], [-10.13, 7.16, 13.66], [-8.55, 1.12, 14.93], [-5.7, 0.9, 14.93], [0.0, 7.05, 15.08], [-8.55, 3.02, 15.08], [-8.55, 4.93, 15.24], [-5.7, 5.15, 15.24], [-5.7, 2.02, 16.51], [-8.55, 0.0, 16.51], [-7.13, 5.04, 16.51], [-9.98, 5.04, 16.51], [-10.13, 6.95, 16.51], [-9.82, 3.13, 16.51], [-6.97, 6.95, 16.51], [-7.28, 3.13, 16.51], [0.0, 5.15, 17.78], [-8.55, 4.93, 17.78], [-8.55, 3.02, 17.93], [0.0, 7.05, 17.93], [-5.7, 0.9, 18.09], [-8.55, 1.12, 18.09], [-8.55, 6.05, 19.36], [0.0, 4.03, 19.36], [-9.98, 1.01, 19.36], [-7.13, 1.01, 19.36], [-7.28, 2.91, 19.36], [-6.97, 7.16, 19.36], [-9.82, 2.91, 19.36], [-10.13, 7.16, 19.36], [-8.55, 1.12, 20.63], [0.0, 0.9, 20.63], [0.0, 7.05, 20.78], [-8.55, 3.02, 20.78], [-8.55, 4.93, 20.94], [0.0, 5.15, 20.94], [-11.39, 1.97, 22.27], [-8.56, 7.96, 22.14], [-7.13, 5.06, 22.22], [-9.97, 5.05, 22.23], [-10.16, 6.93, 22.21], [-9.85, 3.14, 22.2], [-6.95, 6.93, 22.17], [-7.28, 3.14, 22.15], [-0.01, 5.12, 23.53], [-8.54, 4.91, 23.5], [-8.54, 3.02, 23.54], [-11.38, 7.0, 23.79], [-11.38, 0.97, 24.0], [-8.64, 1.13, 23.61], [-8.44, 5.99, 25.25], [-11.35, 3.99, 25.09], [-9.82, 0.88, 25.03], [-7.24, 0.86, 24.77], [-7.14, 2.69, 24.79], [-7.02, 7.19, 24.87], [-9.75, 2.92, 25.11], [-10.01, 7.14, 25.0], [-8.39, 1.09, 26.2], [-8.29, 2.95, 26.22], [-7.59, 4.58, 26.34], [-5.52, 6.69, 51.04], [-7.18, 4.67, 50.16], [-2.5, 4.67, 50.18], [-9.25, 6.69, 48.99], [-3.73, 6.69, 48.93], [-11.39, 4.67, 48.04], [-6.2, 4.68, 47.78], [-1.43, 6.69, 46.91], [-8.1, 6.69, 46.67], [-9.9, 4.67, 45.85], [-4.2, 6.69, 44.87], [-2.42, 4.66, 44.09], [-7.09, 4.67, 43.88], [-0.5, 6.69, 42.97], [-5.76, 6.68, 42.68], [-9.64, 4.66, 41.99], [-3.48, 4.66, 41.71], [-8.3, 6.68, 40.8], [-1.57, 6.69, 40.59], [-11.19, 4.65, 39.8], [-5.49, 6.67, 38.82], [-7.27, 4.67, 38.05], [-2.61, 4.66, 37.84], [-9.19, 6.67, 36.92], [-3.93, 6.68, 36.63], [-0.05, 4.67, 35.95], [-6.22, 4.68, 35.66], [-1.39, 6.68, 34.76], [-8.12, 6.67, 34.54], [-9.9, 4.67, 33.76], [-4.18, 6.65, 32.79], [-2.31, 4.68, 32.01], [-7.13, 4.75, 31.74], [-0.69, 6.64, 30.67], [-5.68, 6.69, 30.6], [-9.24, 4.83, 29.98], [-3.51, 4.59, 29.68], [-8.22, 6.7, 28.42], [-1.96, 6.14, 28.15], [-11.26, 4.62, 27.7], [-5.52, 2.66, 51.04], [-7.18, 0.64, 50.16], [-2.5, 0.64, 50.18], [-9.25, 2.66, 48.99], [-3.73, 2.66, 48.93], [-11.39, 0.64, 48.04], [-6.2, 0.64, 47.78], [-1.43, 2.66, 46.91], [-8.1, 2.66, 46.67], [-9.9, 0.64, 45.85], [-4.2, 2.66, 44.87], [-2.42, 0.63, 44.09], [-7.09, 0.64, 43.88], [-0.5, 2.66, 42.97], [-5.76, 2.65, 42.68], [-9.64, 0.63, 41.99], [-3.48, 0.63, 41.71], [-8.3, 2.65, 40.8], [-1.57, 2.66, 40.59], [-11.19, 0.62, 39.8], [-5.49, 2.64, 38.82], [-7.27, 0.64, 38.05], [-2.61, 0.63, 37.84], [-9.19, 2.64, 36.92], [-3.93, 2.65, 36.63], [-0.05, 0.64, 35.95], [-6.22, 0.64, 35.66], [-1.39, 2.65, 34.76], [-8.12, 2.64, 34.54], [-9.9, 0.64, 33.76], [-4.14, 2.65, 32.85], [-2.28, 0.48, 31.93], [-7.14, 0.61, 31.71], [-0.45, 2.62, 30.93], [-5.55, 2.49, 30.68], [-9.52, 0.57, 29.67], [-3.55, 0.66, 29.66], [-8.22, 2.72, 28.72], [-1.38, 2.43, 28.58], [-11.27, 0.6, 27.56]], "relaxed_positions_A": [[-2.0, 4.55, 6.56], [-2.69, 3.0, 6.9], [-2.77, 1.2, 6.77], [-2.75, 5.98, 7.76], [-5.92, 4.13, 7.82], [-4.13, 0.89, 8.04], [-1.53, 0.88, 8.19], [-1.49, 2.74, 8.23], [-1.32, 7.2, 8.08], [-4.22, 2.97, 7.83], [-4.3, 7.17, 7.97], [-2.92, 1.15, 9.39], [-5.63, 0.91, 9.1], [-11.34, 6.99, 9.26], [-2.83, 3.04, 9.53], [-2.84, 4.9, 9.51], [-5.7, 5.12, 9.48], [-5.69, 1.99, 10.77], [-2.85, 7.97, 10.87], [-1.41, 5.06, 10.81], [-4.28, 5.05, 10.79], [-4.44, 6.92, 10.8], [-4.14, 3.14, 10.83], [-1.24, 6.94, 10.82], [-1.56, 3.13, 10.88], [0.0, 5.15, 12.08], [-2.85, 4.93, 12.08], [-2.85, 3.02, 12.23], [0.0, 7.05, 12.23], [-5.7, 0.9, 12.39], [-2.85, 1.12, 12.39], [-2.85, 6.05, 13.66], [0.0, 4.03, 13.66], [-4.28, 1.01, 13.66], [-1.43, 1.01, 13.66], [-1.58, 2.91, 13.66], [-1.27, 7.16, 13.66], [-4.12, 2.91, 13.66], [-4.43, 7.16, 13.66], [-2.85, 1.12, 14.93], [0.0, 0.9, 14.93], [-5.7, 7.05, 15.08], [-2.85, 3.02, 15.08], [-2.85, 4.93, 15.24], [0.0, 5.15, 15.24], [0.0, 2.02, 16.51], [-2.85, 0.0, 16.51], [-1.43, 5.04, 16.51], [-4.28, 5.04, 16.51], [-4.43, 6.95, 16.51], [-4.12, 3.13, 16.51], [-1.27, 6.95, 16.51], [-1.58, 3.13, 16.51], [-5.7, 5.15, 17.78], [-2.85, 4.93, 17.78], [-2.85, 3.02, 17.93], [-5.7, 7.05, 17.93], [0.0, 0.9, 18.09], [-2.85, 1.12, 18.09], [-2.85, 6.05, 19.36], [-5.7, 4.03, 19.36], [-4.28, 1.01, 19.36], [-1.43, 1.01, 19.36], [-1.58, 2.91, 19.36], [-1.27, 7.16, 19.36], [-4.12, 2.91, 19.36], [-4.43, 7.16, 19.36], [-2.85, 1.12, 20.63], [-5.7, 0.9, 20.63], [-5.7, 7.05, 20.78], [-2.85, 3.02, 20.78], [-2.85, 4.93, 20.94], [-5.7, 5.15, 20.94], [-5.71, 2.03, 22.22], [-2.85, 8.01, 22.17], [-1.41, 5.06, 22.21], [-4.29, 5.05, 22.2], [-4.43, 6.93, 22.2], [-4.12, 3.14, 22.19], [-1.25, 6.95, 22.23], [-1.56, 3.13, 22.2], [-5.68, 5.12, 23.51], [-2.85, 4.92, 23.49], [-2.85, 3.06, 23.54], [-5.66, 7.0, 23.71], [-5.65, 0.89, 23.81], [-2.84, 1.19, 23.68], [-2.89, 6.03, 25.1], [-5.94, 4.15, 25.19], [-4.18, 0.94, 24.9], [-1.54, 0.92, 24.98], [-1.56, 2.91, 25.03], [-1.37, 7.2, 25.01], [-4.26, 2.93, 25.06], [-4.34, 7.23, 24.99], [-2.91, 1.21, 26.28], [-2.9, 3.05, 26.22], [-2.92, 4.76, 26.68], [-7.7, 4.55, 6.56], [-8.39, 3.0, 6.9], [-8.47, 1.2, 6.77], [-8.45, 5.98, 7.76], [-0.22, 4.13, 7.82], [-9.83, 0.89, 8.04], [-7.24, 0.88, 8.19], [-7.19, 2.74, 8.23], [-7.02, 7.2, 8.08], [-9.93, 2.97, 7.83], [-10.0, 7.17, 7.97], [-8.62, 1.15, 9.39], [-11.33, 0.91, 9.1], [-5.64, 6.99, 9.26], [-8.53, 3.04, 9.53], [-8.54, 4.9, 9.51], [-11.4, 5.12, 9.48], [-11.39, 1.99, 10.77], [-8.55, 7.97, 10.87], [-7.11, 5.06, 10.81], [-9.98, 5.05, 10.79], [-10.14, 6.92, 10.8], [-9.84, 3.14, 10.83], [-6.94, 6.94, 10.82], [-7.26, 3.13, 10.88], [-5.7, 5.15, 12.08], [-8.55, 4.93, 12.08], [-8.55, 3.02, 12.23], [-5.7, 7.05, 12.23], [0.0, 0.9, 12.39], [-8.55, 1.12, 12.39], [-8.55, 6.05, 13.66], [-5.7, 4.03, 13.66], [-9.98, 1.01, 13.66], [-7.13, 1.01, 13.66], [-7.28, 2.91, 13.66], [-6.97, 7.16, 13.66], [-9.82, 2.91, 13.66], [-10.13, 7.16, 13.66], [-8.55, 1.12, 14.93], [-5.7, 0.9, 14.93], [0.0, 7.05, 15.08], [-8.55, 3.02, 15.08], [-8.55, 4.93, 15.24], [-5.7, 5.15, 15.24], [-5.7, 2.02, 16.51], [-8.55, 0.0, 16.51], [-7.13, 5.04, 16.51], [-9.98, 5.04, 16.51], [-10.13, 6.95, 16.51], [-9.82, 3.13, 16.51], [-6.97, 6.95, 16.51], [-7.28, 3.13, 16.51], [0.0, 5.15, 17.78], [-8.55, 4.93, 17.78], [-8.55, 3.02, 17.93], [0.0, 7.05, 17.93], [-5.7, 0.9, 18.09], [-8.55, 1.12, 18.09], [-8.55, 6.05, 19.36], [0.0, 4.03, 19.36], [-9.98, 1.01, 19.36], [-7.13, 1.01, 19.36], [-7.28, 2.91, 19.36], [-6.97, 7.16, 19.36], [-9.82, 2.91, 19.36], [-10.13, 7.16, 19.36], [-8.55, 1.12, 20.63], [0.0, 0.9, 20.63], [0.0, 7.05, 20.78], [-8.55, 3.02, 20.78], [-8.55, 4.93, 20.94], [0.0, 5.15, 20.94], [-11.39, 1.97, 22.26], [-8.56, 7.97, 22.14], [-7.12, 5.05, 22.22], [-9.97, 5.05, 22.23], [-10.16, 6.93, 22.22], [-9.84, 3.14, 22.2], [-6.95, 6.93, 22.18], [-7.28, 3.14, 22.15], [-0.0, 5.12, 23.53], [-8.54, 4.91, 23.51], [-8.54, 3.02, 23.54], [-11.38, 7.0, 23.79], [-11.38, 0.97, 24.0], [-8.63, 1.12, 23.62], [-8.44, 5.99, 25.26], [-11.35, 3.99, 25.1], [-9.82, 0.87, 25.03], [-7.23, 0.86, 24.79], [-7.14, 2.7, 24.8], [-7.02, 7.19, 24.89], [-9.75, 2.91, 25.11], [-10.01, 7.15, 25.01], [-8.39, 1.1, 26.21], [-8.29, 2.95, 26.22], [-7.6, 4.57, 26.37], [-5.55, 6.63, 51.06], [-7.21, 4.61, 50.18], [-2.53, 4.62, 50.21], [-9.27, 6.63, 49.02], [-3.76, 6.63, 48.96], [-11.42, 4.61, 48.07], [-6.23, 4.62, 47.8], [-1.46, 6.63, 46.94], [-8.13, 6.63, 46.7], [-9.93, 4.61, 45.87], [-4.23, 6.63, 44.9], [-2.45, 4.6, 44.12], [-7.11, 4.61, 43.9], [-0.53, 6.63, 43.0], [-5.79, 6.62, 42.71], [-9.67, 4.6, 42.01], [-3.51, 4.6, 41.74], [-8.33, 6.62, 40.83], [-1.59, 6.63, 40.62], [-11.22, 4.59, 39.83], [-5.52, 6.61, 38.85], [-7.29, 4.62, 38.08], [-2.64, 4.6, 37.86], [-9.22, 6.62, 36.95], [-3.96, 6.62, 36.66], [-0.08, 4.61, 35.97], [-6.24, 4.62, 35.69], [-1.42, 6.62, 34.78], [-8.15, 6.61, 34.57], [-9.93, 4.61, 33.78], [-4.2, 6.64, 32.82], [-2.3, 4.71, 32.06], [-7.15, 4.74, 31.79], [-0.71, 6.65, 30.72], [-5.69, 6.66, 30.64], [-9.26, 4.82, 30.01], [-3.52, 4.58, 29.74], [-8.22, 6.7, 28.47], [-1.97, 6.1, 28.15], [-11.25, 4.6, 27.73], [-5.55, 2.6, 51.06], [-7.21, 0.58, 50.18], [-2.53, 0.59, 50.21], [-9.27, 2.6, 49.02], [-3.76, 2.6, 48.96], [-11.42, 0.58, 48.07], [-6.23, 0.59, 47.8], [-1.46, 2.6, 46.94], [-8.13, 2.6, 46.7], [-9.93, 0.58, 45.87], [-4.23, 2.6, 44.9], [-2.45, 0.57, 44.12], [-7.11, 0.58, 43.9], [-0.53, 2.6, 43.0], [-5.79, 2.59, 42.71], [-9.67, 0.57, 42.01], [-3.51, 0.57, 41.74], [-8.33, 2.59, 40.83], [-1.59, 2.6, 40.62], [-11.22, 0.56, 39.83], [-5.52, 2.58, 38.85], [-7.29, 0.59, 38.08], [-2.64, 0.57, 37.86], [-9.22, 2.58, 36.95], [-3.96, 2.59, 36.66], [-0.08, 0.58, 35.97], [-6.24, 0.59, 35.69], [-1.42, 2.59, 34.78], [-8.15, 2.58, 34.57], [-9.93, 0.58, 33.78], [-4.17, 2.65, 32.91], [-2.28, 0.49, 31.99], [-7.14, 0.58, 31.76], [-0.44, 2.6, 30.99], [-5.54, 2.47, 30.75], [-9.53, 0.57, 29.72], [-3.56, 0.67, 29.72], [-8.22, 2.72, 28.75], [-1.39, 2.41, 28.64], [-11.26, 0.58, 27.62]], "largest_force_eV_per_A": 0.059}, "notes_on_the_results": {"warnings": ["MgAl₂O₄'s bare levels, and so the dipole, are those of its partly filled plane, and may be far from a real surface's. So may the line-up, where the crystals hardly bond."]}, "run_times": ["structure search with the learned potential PET-MAD and D3 (276 atoms): 808 s on 16 vCPUs (AMD EPYC).", "r²SCAN+rVV10 potentials and edges of a bulk crystal in our DFT code, 2 runs (14 to 20 atoms): 4 to 27 s each on 16 vCPUs (AMD EPYC).", "HSE06 band edges of a bulk crystal in our DFT code, 2 runs (14 to 20 atoms): 11 to 43 s each on 16 vCPUs (AMD EPYC, Intel Xeon).", "r²SCAN+rVV10 relaxation of a slab in our DFT code, 3 runs (80 to 276 atoms): 76 to 779 s each on 16 vCPUs (AMD EPYC).", "r²SCAN+rVV10 single point of a slab in our DFT code, 3 runs (80 to 276 atoms): 69 to 792 s each on 16 vCPUs (AMD EPYC)."]}